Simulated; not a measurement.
{"series": "Adsorption of Cl on bixbyite In₂O₃(111)", "what_changes": "how the surface is ended", "about": "These values are gathered from the members' own records, and the series may have further members that aren't given here. A pair of members is compared in the methods that have both. The methods disagree on it if two put it in opposite orders, each by more than any stated margin, and it's otherwise too close to tell if one is within that margin. Signs are counted likewise. A percentage is null where the mean size is within the margin. Agreement between methods doesn't show that they're right.", "quantities": [{"quantity": "adsorption energy, in eV", "methods_and_checks": ["Plane-wave PAW DFT, with one adsorbate in a periodic slab's cell. A learned potential proposed the poses, r²SCAN+rVV10 relaxed the best, and the other functionals took its lowest structure, which they relaxed again on metals and left as it was elsewhere, so another form may be lower in them. Each value is for the lowest structure found in which the adsorbate stays whole, counted from the clean slab and the free adsorbate, and is negative for binding. A member that reacted in every start, or in effect in its lowest structure, is missing. Reactions weren't searched for and no barrier was calculated, so a member with no remark on a lower product may be only metastable too. Members can also differ in their cell, as each one's coverage shows, and unlike surfaces in their slab's thickness and in how fully they're ended."], "members": [{"member": "bare bixbyite In₂O₃(111)", "note": "0.6 per nm²; Cl bonded to the surface's In at 2.64 Å; its class is unchecked against measurements", "r²SCAN+rVV10": -2.12, "rev-vdW-DF2": -1.84, "RPBE-D3": -1.69, "HSE06-D3": -1.94, "ωB97M-V": -1.85}, {"member": "fluorinated bixbyite In₂O₃(111), with 3.4 bridging F per nm²", "note": "0.6 per nm²; Cl bonded to the surface's In at 2.79 Å; its class is unchecked against measurements; its own record has a doubt", "r²SCAN+rVV10": -1.43, "rev-vdW-DF2": -1.38, "RPBE-D3": -1.17, "HSE06-D3": -1.0}, {"member": "fluorinated bixbyite In₂O₃(111), with 10.1 F per nm²", "note": "0.6 per nm²; Cl bonded to the surface's In at 2.44 Å; its class is unchecked against measurements; its own record has a doubt", "r²SCAN+rVV10": -0.9, "rev-vdW-DF2": -0.8, "RPBE-D3": -0.52, "HSE06-D3": -0.5, "ωB97M-V": -0.41}, {"member": "hydroxylated bixbyite In₂O₃(111), with 3.4 bridging OH per nm²", "note": "0.6 per nm²; Cl partly bonded to the surface's In at 2.87 Å; this state may have a partly filled band, so its energy may depend more than usual on the coverage; its class is unchecked against measurements; its own record has a doubt", "r²SCAN+rVV10": -1.56, "rev-vdW-DF2": -1.54, "RPBE-D3": -1.33, "HSE06-D3": -0.85}], "agreement": {"margin": 0.05, "all methods": {"on_each_member's_sign": {"agree": 4, "disagree": 0}, "on_each_pair's_order": {"agree": 5, "disagree": 1}}, "rev-vdW-DF2 against r²SCAN+rVV10": {"on_each_member's_sign": {"agree": 4, "disagree": 0}, "on_each_pair's_order": {"agree": 6, "disagree": 0}, "mean_difference": 0.113, "mean_absolute_difference_as_percent_of_the_mean_size": 7.5, "mean_absolute_difference_in_changes_between_members_as_percent_of_their_mean_size": 21.9}, "RPBE-D3 against r²SCAN+rVV10": {"on_each_member's_sign": {"agree": 4, "disagree": 0}, "on_each_pair's_order": {"agree": 6, "disagree": 0}, "mean_difference": 0.325, "mean_absolute_difference_as_percent_of_the_mean_size": 21.6, "mean_absolute_difference_in_changes_between_members_as_percent_of_their_mean_size": 19.0}, "HSE06-D3 against r²SCAN+rVV10": {"on_each_member's_sign": {"agree": 4, "disagree": 0}, "on_each_pair's_order": {"agree": 5, "disagree": 1}, "mean_difference": 0.43, "mean_absolute_difference_as_percent_of_the_mean_size": 28.6, "mean_absolute_difference_in_changes_between_members_as_percent_of_their_mean_size": 42.7}, "ωB97M-V against r²SCAN+rVV10": {"on_each_member's_sign": {"agree": 2, "disagree": 0}, "on_each_pair's_order": {"agree": 1, "disagree": 0}, "mean_difference": 0.38, "mean_absolute_difference_as_percent_of_the_mean_size": 25.2, "mean_absolute_difference_in_changes_between_members_as_percent_of_their_mean_size": 18.0}}}]}